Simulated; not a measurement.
{"property": "ideal tensile strength", "host": "Si", "host_structure": "diamond-cubic", "load": "tension along [1 1 1]", "guest": "Te on 1 of 16 Si sites", "cell": "Si15Te", "series": ["The ideal strength of diamond-cubic Si in tension along [1 1 1], with a guest on 1 of 16 Si sites", "The ideal strength of diamond-cubic Si in tension along [1 1 1], by its share of Te on Si sites"], "definition": "The crystal is stretched along [1 1 1], which is z, with its atoms and the other five stresses relaxed. The x axis is along [1 -1 0]. The guests form an ordered, neutral superlattice, whether or not so much would dissolve. Its planes of guests can set the peak, so a random solution's strength may be quite different. The ideal strength is the first peak of the true stress against the engineering strain, along a path that keeps the cell's periodicity and the symmetry that the load leaves. It is an upper bound for a crystal with no defects, and real ones usually fail far below it.", "method": "r²SCAN, PBEsol and RPBE each relaxed the crystal and followed its own path, in VASP 6.6.1 (a patched build), in a cell of 16 atoms with 216 k-points and Gaussian smearing of 0.1 eV. All values are from plane waves to 600 eV and the PAW datasets Si and Te (but Te_GW in HSE06). Stresses were corrected for the basis's Pulay stress. An optimiser of ours relaxed whatever the load's symmetry leaves free, until what was left should change the stress by about 1% or 0.02 GPa, though a point, even the peak, can be some 6% high where the crystal is about to give way. The highest point was then nudged, within that symmetry, and relaxed again more tightly. A fall of under 2% or 0.1 GPa isn't counted as a peak. The peak is the highest calculated point, so its strain can be off by half a step, and its stress can be about 2% low. HSE06 is a single point at r²SCAN's peak, on 8 k-points. Its stress is the slope of its energy along that path, with r²SCAN's change to the finer mesh added, so it only estimates its own peak. The runs had no spin, and at the highest stress a start from parallel moments found no lower state. With no load, the cell was also relaxed from a shake, which found nothing over 0.015 eV lower. It was then relaxed with each unlike bond of the guest pulled open by 1 Å, and with two open, which led to a form that is 0.08 eV lower, and was kept. The pure host's path, on its own usual k-mesh, was tested near its highest stress, and further back if it was unstable there. The test took the phonons by finite displacements (Phonopy), at the 16 wavevectors of a supercell of 32 atoms with 54 k-points, and long waves in every direction from the elastic constants under that stress. It misses instabilities at other wavevectors, and any that has healed by that strain. Wavevectors are in the conventional cell's reciprocal vectors. Gaps are those on the k-mesh. There is no spin–orbit coupling, zero-point motion or temperature.", "known_errors": "Values of this sort haven't been checked against measurements. In a sample of cases, a finer k-mesh with less smearing moved most peaks by under 1%, but several metals' by up to 7%. Where a curve pauses, the mesh can also decide whether that pause counts as the first peak, and so change the value severalfold. Single points in a second code, our DFT code, on the same structures gave most peak stresses within 2%, and all over 1 GPa within 6%. Where PBEsol's peak was estimated in the same way as HSE06's, as a test, it missed that functional's own by 1% at the median, but by over 10% in a few cases. With free carriers the first slope is less certain than the peak. On the finer mesh with less smearing it rose by 6% with B in Si, though it didn't move with Si in AlN.", "doubts": ["Some of these results are doubtful; see the notes after them."], "peak_stress_GPa": {"r2SCAN": 16.1, "PBEsol": 15.7, "RPBE": 13.3, "HSE06": 17.8}, "agreement": "The methods span 4.5 GPa, or 29% of their mean size.", "strain_at_the_peak_percent": {"r2SCAN": 16.7, "PBEsol": 17.5, "RPBE": 15.0}, "how_the_path_ends": {"r2SCAN, PBEsol and RPBE": "The stress passes through a smooth peak."}, "earlier_instability": "Whether a distortion that the path forbids sets in earlier wasn't tested. In r²SCAN, in the pure host, no tested phonon or long wave is clearly unstable at a strain of 15.0%, where the stress is 96% of its highest.", "pure_host_peak_stress_on_the_same_k_points_GPa": {"r2SCAN": 21.4, "PBEsol": 20.2, "RPBE": 18.4}, "change_from_the_pure_host_percent": {"r2SCAN": -24.5, "PBEsol": -22.3, "RPBE": -27.7}, "agreement_on_the_change": "The methods agree on the sign. They span 5.4 percentage points, or 22% of their mean size.", "unstrained_crystal": {"space_group": "Imm2 (44)", "conventional_cell_to_which_the_indices_refer_as_a_mean_over_the_supercell": {"r2SCAN": {"a_ang": 5.495, "c_ang": 5.526, "gamma": 89.13}, "PBEsol": {"a_ang": 5.487, "c_ang": 5.488, "gamma": 89.1}, "RPBE": {"a_ang": 5.554, "c_ang": 5.585, "gamma": 89.23}}, "volume_that_the_guest_adds_good_to_about_1_r2SCAN_ang3": 11.7, "structure_r2SCAN": {"cell_ang": [[-3.856, -2.257, 6.385], [7.711, 0.0, 0.0], [3.856, 6.772, 0.013]], "atoms_ang": ["Si 0.000 0.099 3.205", "Si 0.000 2.413 3.089", "Si 0.000 1.528 5.230", "Si 1.971 -1.139 3.247", "Si 1.932 -1.147 5.601", "Si 5.827 3.331 -0.003", "Si 5.740 3.438 2.366", "Si -1.971 -1.139 3.247", "Si -1.932 -1.147 5.601", "Si 1.884 3.331 -0.003", "Si 1.972 3.438 2.366", "Si 3.856 -0.016 0.011", "Si 3.856 0.014 2.396", "Si 3.856 2.260 3.197", "Si 3.856 2.262 5.581", "Te 0.000 -0.259 0.183"]}}, "path_r2SCAN": {"columns": ["strain_percent", "stress_GPa", "energy_meV_per_atom", "volume_change_percent", "strain_along_x_percent", "strain_along_y_percent", "the_Si–Si_bond_that_stretches_most_ang", "gap_eV"], "rows": ["0.0 | 0.0 | 0.0 | 0.0 | 0.0 | 0.0 | 2.385 | 0.0", "1.0 | 1.15 | 0.7 | 0.4 | -0.2 | -0.4 | 2.4 | 0.03", "2.5 | 3.1 | 4.8 | 1.2 | -0.4 | -0.9 | 2.424 | 0.06", "5.0 | 6.51 | 20.2 | 2.6 | -0.8 | -1.5 | 2.471 | 0.0", "7.5 | 9.71 | 46.0 | 4.2 | -1.1 | -2.0 | 2.526 | 0.0", "10.0 | 12.5 | 80.9 | 5.9 | -1.5 | -2.3 | 2.589 | 0.0", "12.5 | 14.6 | 123.4 | 7.8 | -1.7 | -2.5 | 2.668 | 0.0", "15.0 | 15.9 | 171.1 | 9.9 | -1.8 | -2.7 | 2.769 | 0.0", "16.7 | 16.1 | 204.0 | 11.3 | -1.9 | -2.8 | 2.864 | 0.0", "17.5 | 16.0 | 221.0 | 12.1 | -1.9 | -2.8 | 2.925 | 0.0", "18.8 | 15.7 | 245.6 | 13.2 | -1.9 | -2.8 | 3.01 | 0.0", "20.0 | 14.4 | 268.8 | 14.5 | -1.8 | -2.8 | 3.17 | 0.0"]}, "path_PBEsol_strain_percent_and_stress_GPa": "0.0 0.0; 1.0 0.65; 1.38 1.14; 1.75 1.63; 2.5 2.66; 5.0 6.0; 7.5 9.07; 10.0 11.8; 12.5 13.9; 15.0 15.3; 17.5 15.7; 18.8 15.5; 20.0 14.2", "path_RPBE_strain_percent_and_stress_GPa": "0.0 0.0; 1.0 0.93; 1.75 1.78; 2.5 2.73; 5.0 5.8; 6.2 7.22; 7.5 8.56; 10.0 10.8; 12.5 12.5; 15.0 13.3; 17.5 13.0; 20.0 10.3", "at_the_highest_stress_r2SCAN": {"space_group": "Cm (8)", "stresses_xx_yy_zz_yz_xz_xy_GPa_tension_positive": [0.0, 0.01, 16.1, 0.0, 0.0, 0.0], "bonds_in_the_cell_with_their_lengths_unstrained_and_here_ang": ["1 Si–Si: 2.39 to 2.86", "2 Si–Si: 2.37 to 2.80", "1 Si–Si: 2.38 to 2.73", "1 Si–Si: 2.32 to 2.54", "2 Si–Si: 2.35 to 2.53", "2 Si–Si: 2.33 to 2.39", "1 Si–Si: 2.48 to 2.53", "6 more sets", "1 Si–Si: 2.32 to 2.32", "1 Si–Si: 2.38 to 2.37", "1 Si–Si: 2.39 to 2.37"], "structure": {"cell_ang": [[-3.783, -2.195, 7.507], [7.566, 0.0, 0.0], [3.783, 6.586, -0.162]], "atoms_ang": ["Si 0.000 0.105 4.102", "Si 0.000 2.374 3.604", "Si 0.000 1.720 6.056", "Si 1.962 -1.158 3.908", "Si 1.878 -1.152 6.438", "Si 5.675 3.239 -0.164", "Si 5.627 3.307 2.631", "Si -1.962 -1.158 3.908", "Si -1.878 -1.152 6.438", "Si 1.891 3.239 -0.164", "Si 1.939 3.307 2.631", "Si 3.783 -0.049 -0.041", "Si 3.783 -0.024 2.823", "Si 3.783 2.189 3.668", "Si 3.783 2.148 6.394", "Te 0.000 -0.142 0.175"]}}, "gaps_there_on_HSE06's_mesh_eV": {"HSE06": 0.0, "r2SCAN": 0.0}, "notes_on_the_results": {"doubts": ["HSE06's estimate is rough, since on its coarser k-mesh the same estimate of r²SCAN's own stress is 8% off.", "In PBEsol the structure changes abruptly, or the stress dips, just past 1.0% strain and 0.65 GPa, so its highest stress may be another form's.", "The guest's cell distorts with no load, and only one of that distortion's orientations to the load was followed.", "In the lower form two of the guest's neighbours leave it and bond to those of the next guests, which sparser guests wouldn't allow."]}, "run_times": ["r²SCAN relaxation of the crystal, in VASP, 2 runs (2 atoms): 11 to 70 s each on 16 vCPUs (AMD EPYC).", "r²SCAN relaxations of the crystal with its guest, in VASP (16 atoms): 469 s on 32 vCPUs (AMD EPYC).", "r²SCAN relaxation of the crystal, in VASP, 2 runs (16 atoms): 437 to 557 s each on 32 vCPUs (AMD EPYC, Intel Xeon).", "r²SCAN relaxations along the path, in VASP, 2 runs (16 atoms): 1,332 to 1,349 s each on 32 vCPUs (AMD EPYC).", "r²SCAN relaxations along the path, in VASP, 2 runs (2 atoms): 418 to 501 s each on 16 vCPUs (AMD EPYC).", "r²SCAN phonons and stiffness of the unstrained crystal, in VASP (32 atoms): 748 s on 32 vCPUs (AMD EPYC).", "r²SCAN phonons and stiffness of the strained crystal, in VASP (32 atoms): 758 s on 32 vCPUs (AMD EPYC).", "r²SCAN single point at the peak, and a trial of moments, in VASP (16 atoms): 385 s on 32 vCPUs (Intel Xeon).", "HSE06 single point at the peak, in VASP (16 atoms): 278 s on 32 vCPUs (AMD EPYC).", "r²SCAN single point at the peak, in VASP (16 atoms): 23 s on 32 vCPUs (AMD EPYC).", "PBEsol relaxation of the crystal, in VASP (16 atoms): 253 s on 32 vCPUs (AMD EPYC).", "PBEsol relaxations along the path, in VASP, 2 runs (16 atoms): 502 to 1,246 s each on 32 vCPUs (Intel Xeon).", "PBEsol relaxation of the crystal, in VASP (2 atoms): 8 s on 16 vCPUs (AMD EPYC).", "PBEsol relaxations along the path, in VASP (2 atoms): 137 s on 16 vCPUs (AMD EPYC).", "RPBE relaxation of the crystal, in VASP (16 atoms): 152 s on 32 vCPUs (Intel Xeon).", "RPBE relaxations along the path, in VASP, 2 runs (16 atoms): 630 to 1,317 s each on 32 vCPUs (Intel Xeon).", "RPBE relaxation of the crystal, in VASP (2 atoms): 9 s on 16 vCPUs (AMD EPYC).", "RPBE relaxations along the path, in VASP (2 atoms): 138 s on 16 vCPUs (AMD EPYC)."]}